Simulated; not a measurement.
{"formula": "RbEu4F10", "space_group": "I4/mmm", "property": "band gap", "method": {"name": "HSE06, without phonons or spin–orbit coupling", "program": "dft", "known_error": "In our tests HSE06 and r²SCAN disagreed on which magnets are half-metals, as on Co₂MnSi and Co₂FeSi, and we have no test of one spin's gap against measurement."}, "notes": ["HSE06 exaggerates a metal's splitting of the spins, and can make a half-metal of one that really has no such gap, or no moments.", "The calculation keeps the crystal's symmetry, so it could miss a gap that needs orbitals or charges to order, or atoms to pair.", "The remaining notes are on the crystal's structure and ground state.", "r²SCAN puts Eu's filled 4f levels too high, which narrows the gap of a compound of divalent Eu or closes it, and its volume can be 5% too small.", "Without a U, r²SCAN can turn an insulating oxide or halide with moments into a metal.", "r²SCAN can choose the wrong magnetic order in a metal."], "caution": "The crystal's structure or ground state is in some doubt; see the notes after the results.", "structure": {"cell": {"a": 4.083, "c": 30.264}, "sites": [["Rb", "2a", 0, 0, 0], ["Eu", "4e", 0, 0, 0.201], ["Eu", "4e", 0, 0, 0.3978], ["F", "4d", 0, 0.5, 0.25], ["F", "8g", 0, 0.5, 0.0641], ["F", "8g", 0, 0.5, 0.1564]], "relaxed_in": "r²SCAN", "starting_structure": "a guess, made by putting other elements into another crystal's structure, and relaxing or resizing it with learned potentials"}, "values": {"band_gap_eV": 0.0, "gap_of_one_spin_eV": 8.23}, "ground_state": {"method": "r²SCAN", "program": "dft", "energy_above_hull_meV_per_atom": 0, "band_gap_eV": 0.0, "magnetic_order": "ferromagnetic", "kind_of_order_is_decided_in_this_method": false}, "notes_on_the_results": {"notes": ["It is a half-metal in HSE06: the minority spin has a gap of 8.23 eV, with the Fermi level about 5.3 eV above the gap's lower edge.", "In r²SCAN it is a half-metal too.", "The remaining notes are on the crystal's structure and ground state.", "The magnetic order is undecided, since the lowest states are too close to rank with confidence.", "The ground state's Fermi level lies less than 0.1 eV below a gap of about 1.2 eV, with 1 hole between them for every 15 atoms."]}, "run_times": {"this_property": ["HSE06 single point with band energies (15 atoms, 81 k-points, bands at 4 k-points, spin-polarised): 16 min on 16 vCPUs (Intel Xeon).", "HSE06 single point with band energies (15 atoms, 81 k-points, bands at 4 k-points, spin-polarised): 7.5 min on 32 vCPUs (Intel Xeon).", "PBEsol+U single point, 2 runs (15 atoms, 25 k-points, spin-polarised): 20 to 52 s each on 4 vCPUs.", "PBEsol+U search for the lowest filling of the orbitals (15 atoms, 25 k-points, spin-polarised, light settings): 5.4 min on 4 vCPUs (Intel Xeon).", "Together these used 8.7 vCPU-hours."]}}